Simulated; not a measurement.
{"film": "amorphous Ga–Zn oxide (Ga:Zn = 5:1)", "defect": "an added O₂ molecule", "series": "O₂ molecules in amorphous Ga–Zn oxide (Ga:Zn = 5:1), from site to site", "method": "Plane-wave PAW DFT in our DFT code, at the one k-point (¼, ¼, ¼) and at the film's own fixed lattice. r²SCAN found the structures, with the middle of a smooth cutoff at 330 eV in the searches and then at 540 eV. HSE06, DD-PBE0 and HISS are single points at those structures, at 510 eV. DD-PBE0 has 1/ε∞ = 0.309 of exact exchange, by the film's calculated ε∞, and HISS is a double range-separated hybrid. An even number of electrons was relaxed without spin, and then tested for a lower magnetic state in r²SCAN, but not in the hybrids. \"HSE06, relaxed\" is no single point, but has each structure converged again in HSE06. At each charge DFT relaxed starting structures about the site. Where a first round of those gave a form of the wanted sort, with an even number of electrons, a learned potential proposed more. The lowest form of that sort was taken, which needn't be the lowest in the cell. Where hops were searched, it then settled, step by step, into any lower minimum that it reaches with its charge kept, either over less than 0.2 eV or, if that minimum is no hop away, by a way no higher than its lowest hop. The film wasn't annealed about it. The two added O stay bonded: as a molecule at 0, a superoxide at −1 and a peroxide at −2. Unlike other even forms, the molecule was relaxed with spin, as a triplet, and has to keep at least 1.4 of its spin of 2 on its own atoms. Two separate added O may lie lower, and so may the charge −4, as two oxide ions. The first starts lay within about 3.5 Å of the chosen O, and were followed wherever they relaxed to. No dispersion correction was added, which would lower a molecule's energy in the film. Its turning and rattling are treated as harmonic vibrations, which is crude in a wide void. A hop moves the defect by over 1.5 Å, or changes which anions are bonded to each other. It keeps its charge all the way, and in r²SCAN has a barrier back of at least 0.15 eV. Ways on which the charge leaves for a band weren't aimed at, and don't count. A hop may only cross the void that it's in, and leaving that can take several times as much, so the lowest doesn't show how mobile it is. It starts beside its cell's widest void, so the barriers to leaving that are probably higher than those between narrower places. Only the triplet's moves to other voids were aimed at, and at most sites only to those in which the molecule has at least 1.6 of its spin. That shuts out narrow voids, and any where it shares its spin with the film's O. A way counts if it keeps 1.4 at every minimum, though it may have less at a saddle. Splitting, or bonding to the film's O as a singlet, may be easier. A hop's barrier is r²SCAN's highest saddle over the start, with no zero-point energy or correction for images. Where it has several, those within 0.1 eV of that one were tested too, and some lower ones, as where its prefactor is large. Its rate adds the waiting time over any of them that lengthens the wait by a quarter or more in some method. An untested one may still be the slowest. A rate is along that one way, and counts no time in any minimum but the start. A hop's end may fall further. A single hop may be undone, so these aren't the activation energies of diffusion. Climbing-image nudged elastic bands (NEBs) ran towards the likeliest neighbouring minima. A saddle was sought at each hump, and any that converged was relaxed down both sides, until saddles, or NEBs with no hump, joined the two ends, or a few rounds had run. The lowest hops found are given, with each sort of end in turn. Rates are from harmonic transition-state theory with quantum modes and no thermal expansion, times Skodje and Truhlar's tunnelling factor for a parabolic barrier. A prefactor is one saddle's rate divided by exp(−barrier/kT), so it includes the zero-point energy, which the barrier leaves out. Every method's rate has r²SCAN's prefactor, in which any other mode within 15 cm⁻¹ of zero counts as 15. The modes are the whole cell's, at the lower cutoff. Structures and charges are r²SCAN's. A way that was still unjoined after a few rounds of NEBs was dropped, unless those put it under every joined hop, in which case more were run. In, Ga and Zn count as bonded to O, F or N within 2.65, 2.35 and 2.5 Å, and to Cl within 0.35 more. Two anions are bonded within 2.1 Å, or 2.3 with Cl. A metal's count of O leaves out an added O₂. Its bond to O is broken or made if it passes that length by 0.15 Å on both sides.", "film's_making": "The film is modelled by 8 cubic, periodic and stoichiometric cells of 174 atoms, with no surface and no hydrogen of their own. A learned potential cooled each from a melt, at 10 K/ps from 1,900 to 700 K, at no pressure. r²SCAN relaxed the cells to zero pressure, though a cube keeps a shear stress of about 1 GPa, and aged them: it put a vacancy (neutral, and +2) or a proton at each O, or a hydride beside each metal atom, relaxed, undid that and relaxed again, and kept any form that was over 0.04 eV lower with no O–O or metal–metal bond. A wider search can still find lower ones. A sputtered or ALD film isn't made so, and its structure may differ.", "known_errors": "At 14 sites of seven such defects in two compositions, r²SCAN's search was repeated with about twice the starts and paths. Two, of F and Cl in an O's place, found lower starts and hadn't ended. Of the others' 14 lowest barriers, eight stayed within 0.05 eV, and six fell, by 3 to 23%, so a lower hop is often missed. Converged again in cells four times as large, in r²SCAN at the lower cutoff, 13 barriers moved by 0.06 eV (root mean square; 4% of their mean), and one of them by about 20%. Another, which moves 26 atoms, didn't converge there. At the same structures, 94 r²SCAN barriers, none of them O₂'s, differed in VASP by 0.05 eV (root mean square; 4% of their mean), and the oxide ion's by 9%. Against the RPA at the same structures, 131 barriers of F, Cl, N₂ and the oxide ion differed by 8% in r²SCAN, 4% in HSE06, 5% in DD-PBE0 and 14% in HISS (root mean squares, over their mean of 1.3 eV). These defects' prefactors weren't tested, and nor was the harmonic approximation.", "lab_check": "We know of no measured barrier or rate that is surely this defect's, so these values are unchecked.", "cell": {"atoms": "Ga60 Zn12 O102", "side_Å": 12.8, "film's_density_g/cm³": 5.2}, "site": "cell 8, site 109, an O that was chosen beside its cell's widest void", "charges": [{"charge": "0", "start": {"it_is": "a triplet O₂ molecule", "bonds": ["O–O at 1.209 Å"], "its_anions": [{"atom": "O", "its_metals_(and_how_many_O_each_has)": "none", "Bader_charge_e": -0.08, "spin": 0.89}, {"atom": "O", "its_metals_(and_how_many_O_each_has)": "none", "Bader_charge_e": -0.03, "spin": 0.93}]}, "other_charges'_lowest_forms,_with_electrons_at_the_conduction_edge": {"−1": {"away_Å": 0.2, "over_this_start,_with_that_move_but_no_barrier_eV": {"r²SCAN": -0.82, "HSE06": -1.07, "DD-PBE0": -1.6, "HISS": -1.46, "HSE06, relaxed": -1.08}}, "−2": {"away_Å": 0.8, "over_this_start,_with_that_move_but_no_barrier_eV": {"r²SCAN": -1.17, "HSE06": -1.67, "DD-PBE0": -2.71, "HISS": -2.41, "HSE06, relaxed": -1.7}}}, "search": "12 relaxations at neighbouring places, 12 NEBs and 8 saddles, some of which may be the same", "hops": [{"hop": "O₂ moves to another place", "its_move_Å": 3.68, "saddles_on_the_way": 1, "film's_change": {"furthest_move": "O by 4.00 Å", "move_over_0.5_Å": "4 O and 1 Zn", "bonds_broken": "1 Zn–O", "bonds_made": "3 Ga–O"}, "saddle": {"its_unstable_mode_moves_most": "O", "bonds": ["O–O at 1.215 Å"], "its_anions": [{"atom": "O", "its_metals_(and_how_many_O_each_has)": "none", "Bader_charge_e": 0.03, "spin": 1.0}, {"atom": "O", "its_metals_(and_how_many_O_each_has)": "Zn at 2.24 Å (3 O)", "Bader_charge_e": -0.14, "spin": 0.8}], "atoms_within_3.5_Å_of_the_moving_O_xyz": "O 0.00 0.00 0.00; O 0.63 0.70 0.76; O 1.37 -1.75 1.16; O -1.72 1.79 0.79; O 0.70 2.09 -1.49; O 2.52 -0.29 -0.95; O -1.50 -0.96 2.05; Zn 2.63 -0.29 0.94; Ga -0.64 2.71 -0.42; Ga -1.67 0.80 2.44; Ga 0.99 -2.94 -0.17; Ga 2.02 1.02 -2.19; Ga -0.03 -1.99 2.46; O -2.88 0.01 -1.65; Ga -3.18 1.20 -0.25; O 0.27 -2.89 -1.82", "imaginary_wavenumber_cm⁻¹": 63}, "end": {"it_is": "a triplet O₂ molecule", "bonds": ["O–O at 1.209 Å"], "its_anions": [{"atom": "O", "its_metals_(and_how_many_O_each_has)": "none", "Bader_charge_e": -0.07, "spin": 0.9}, {"atom": "O", "its_metals_(and_how_many_O_each_has)": "Zn at 2.17 Å (3 O)", "Bader_charge_e": -0.07, "spin": 0.87}]}, "end_over_the_start_eV": {"r²SCAN": 0.89, "HSE06": 0.93, "DD-PBE0": 0.87, "HISS": 0.8}, "barrier_eV": {"r²SCAN": 1.11, "HSE06": 1.11, "DD-PBE0": 1.07, "HISS": 1.04, "HSE06, relaxed": 1.13}, "barrier's_range_across_methods": {"eV": 0.09, "percent_of_their_mean": 8}, "zero-point_change_eV": 0.05, "rates": {"100 °C": {"prefactor_THz": 0.061, "log10_of_the_rate_per_second": {"r²SCAN": -4.2, "HSE06": -4.3, "DD-PBE0": -3.6, "HISS": -3.3, "HSE06, relaxed": -4.5}, "range_in_decades": 1.2}, "250 °C": {"prefactor_THz": 0.074, "log10_of_the_rate_per_second": {"r²SCAN": 0.2, "HSE06": 0.1, "DD-PBE0": 0.6, "HISS": 0.9, "HSE06, relaxed": 0.0}, "range_in_decades": 0.9}, "400 °C": {"prefactor_THz": 0.08, "log10_of_the_rate_per_second": {"r²SCAN": 2.6, "HSE06": 2.6, "DD-PBE0": 2.9, "HISS": 3.1, "HSE06, relaxed": 2.4}, "range_in_decades": 0.7}}, "notes": ["At the end, relaxing in HSE06 led to another structure, with a move of 0.5 Å, so that has no value."]}], "notes": ["In r²SCAN, HSE06, DD-PBE0, HISS and relaxed HSE06, another charge's lowest form lies under the top of every hop that was found, so it may sooner change its charge in a film that has free electrons. Doing so in place may take more."]}], "note_on_the_runs": "A run of rough relaxations has up to four, with the time of all and the steps of the longest.", "run_times": ["rough r²SCAN relaxations of a search, in our DFT code, 3 runs (176 atoms): 701 to 1,000 s each on 8 vCPUs (AMD EPYC).", "rough r²SCAN bands, with their saddles and descents, in our DFT code, 12 runs (176 atoms): 430 to 9,681 s each on 8 vCPUs (AMD EPYC 9755, Intel Xeon, Intel Xeon 6975P-C).", "r²SCAN saddle search and single point, in our DFT code (176 atoms): 977 s on 16 vCPUs (Intel Xeon).", "single points in HSE06, DD-PBE0, HISS, with the search for lower states, in our DFT code, 2 runs (176 atoms): 211 to 271 s each on one H100.", "HSE06 saddle search and single point, in our DFT code (176 atoms): 108 s on one H100.", "r²SCAN relaxation and single point, in our DFT code (176 atoms): 919 s on 16 vCPUs (Intel Xeon).", "HSE06 relaxation and single point, in our DFT code (176 atoms): 70 s on one H100.", "the whole cell's rough r²SCAN force constants, by finite differences, in our DFT code, 2 runs (176 atoms): 341 to 348 s each on one H100."]}